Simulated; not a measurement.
{"property": "nucleation of a metal on a surface: a small cluster, flat against heaped", "metal": "Ti", "atoms": 3, "substrate": "Cu(111)", "series": ["Ti clusters on Cu(111), by the number of atoms", "Clusters of 3 atoms on Cu(111), by the metal", "Clusters of 3 Ti atoms, by the substrate"], "slab": "The slab was cut from the bulk crystal, and its lowest 32 atoms are held. Its cell has 64 atoms.", "method": "Plane-wave PAW DFT, with a dipole correction, a 3×3 k-mesh and 0.15 eV of Gaussian smearing, from which the energies are extrapolated to none. r²SCAN+rVV10 (cutoff 450 eV) chose the structures. RPBE (420 eV) and PBEsol (420 eV) relaxed those again wherever they give a value, with no wider search. Each of these has its own lattice constant. In the DFT code each final energy had a search for lower electronic states with collinear spins, which doesn't try every magnetic order. There is no spin–orbit, zero-point or thermal term, and no vibrations were calculated. The free atom is in each method's lowest state, which needn't be the real atom's.", "search": "The learned potentials PET-MAD-S v1.6.0 and PET-OMat-S v1.0.0 (with D3) relaxed 200 random, grown and altered starts, and any that split or came within 4.3 Å of its periodic image was dropped. r²SCAN+rVV10 at 450 eV on a 2×2 k-mesh shifted off Γ began to relax 6 of their low structures, and went on with 4, of which 2 had the full settings. A potential also chose some of the relaxations' steps, but every structure here ends on DFT's own forces (at most 0.06 eV/Å, or 0.08 in the other relaxed methods).", "definitions": "A cluster is heaped if an atom sits on top of others, or stands over 1.2 Å above one and clearly further from the slab, so an upright one counts. Any other is called flat, and can be tilted, puckered or even three-dimensional. Either may be a saddle. One under which a bond of the slab has parted counts apart, as reacted. Reactions, alloying and defects weren't searched for. But for their difference, the energies are of the lower of flat and heaped, and a positive binding is a gain.", "known_errors": "This method missed our own marks against measurements. In r²SCAN+rVV10, dimers' binding on metals had a median error of 47% (0.09 eV; always guessing the measured median gives 34%), too strong in 6 of 14, with the right sign in 10 of 11 changes over 0.1 eV. Lone atoms' binding, nearly all on metals, had a median error of 26% (0.53 eV; always guessing the measured median gives 15%), too strong in 21 of 26, with the right sign in 48 of 62 changes over 0.1 eV. Whether the flat cluster of six is the lower gave the observed wetting in 50 of 59 pairs, and wrongly said 'wets' in 9 and 'does not wet' in 0, while guessing that metals alone are wetted gets 50. No nitride, silica or passivated face was among these. A search of twice the effort from another seed, on 25 random pairs of this sort, ended over 0.1 eV lower for 8 of 129 structures and as much higher for 1 (by at most 1.2 eV, or 11% of that one's binding against free atoms). It found 6 forms that the first hadn't, and missed 3. With a denser mesh (and a metal one layer thicker) or a wider sheet, the binding per atom of 12 clusters of four against free atoms moved by at most 0.09 eV (2%). Heaped less flat moved by at most 0.11 eV (10% of its mean size), but for one case whose new search missed the lowest heap, by 2.0 eV.", "energies_eV": {"binding per atom, against lone adatoms": {"r²SCAN+rVV10": 0.44, "RPBE": 0.7, "PBEsol": 0.8}, "binding of the last atom, against a lone adatom": {"r²SCAN+rVV10": 1.04, "RPBE": 1.36, "PBEsol": 1.43}, "energy per atom over the bulk metal": {"r²SCAN+rVV10": 1.04, "RPBE": 1.17, "PBEsol": 1.18}, "binding per atom, against free atoms": {"r²SCAN+rVV10": 3.84, "RPBE": 3.65, "PBEsol": 4.64}}, "agreement_on_the_sign": {"binding per atom, against lone adatoms": "all 3 methods agree"}, "forms_not_found": {"heaped": "The potentials' search gave no heaped structure, so DFT tried none."}, "structures_in_r²SCAN+rVV10": {"surface_cell_ang": [[10.07, 0.0], [5.04, 8.72]], "flat": {"shape": "planar", "raised_atoms": 0, "distances_between_neighbours_ang": [2.52, 2.52, 2.53], "each_atom's_nearest_in_the_slab_ang": ["Cu 2.46, Cu 2.59", "Cu 2.47, Cu 2.59", "Cu 2.47, Cu 2.59"], "heights_over_the_clean_slab's_highest_atom_but_H_ang": [2.06, 2.06, 2.06], "largest_move_of_a_slab_atom_but_H_ang": 0.17, "bader_charge_e": 1.91, "atoms'_Hirshfeld_moments_muB": [1.5, 1.5, 1.5], "moment_of_the_cell_muB": 4.6, "work_function_eV": 3.4, "binding_within_the_cluster_lifted_off_and_frozen_eV": 3.5, "binding_of_that_frozen_cluster_to_the_slab_eV": 8.02, "distance_to_its_periodic_image_ang": 8.0, "atoms_from_its_middle_ang": ["Ti 1.46 0.01 0.00", "Ti -0.73 1.25 0.00", "Ti -0.73 -1.26 0.00"], "nearest_slab_atoms_ang": ["Cu 2.61 0.00 -2.18", "Cu -1.30 -2.26 -2.18", "Cu -1.30 2.26 -2.18", "Cu 0.00 0.00 -2.15", "Cu 1.24 2.14 -1.90", "Cu -2.47 0.00 -1.90", "Cu 1.24 -2.14 -1.90"]}}, "lone_adatom": {"binding_against_the_free_atom_eV": {"r²SCAN+rVV10": 3.4, "RPBE": 2.95, "PBEsol": 3.84}, "in_r²SCAN+rVV10": {"each_atom's_nearest_in_the_slab_ang": ["Cu 2.43, Cu 2.43, Cu 2.63"], "heights_over_the_clean_slab's_highest_atom_but_H_ang": [1.92], "largest_move_of_a_slab_atom_but_H_ang": 0.11, "bader_charge_e": 0.97, "atoms'_Hirshfeld_moments_muB": [1.9], "moment_of_the_cell_muB": 2.2, "work_function_eV": 3.72}}, "free_atom's_unpaired_electrons": {"r²SCAN+rVV10": 4.0, "RPBE": 3.7, "PBEsol": 4.0}, "bulk_metal_cohesive_energy_eV": {"r²SCAN+rVV10": 4.87, "RPBE": 4.81, "PBEsol": 5.82}, "clean_slab_in_r²SCAN+rVV10": {"work_function_eV": 4.93}, "other_runs": "Those of the lone adatom, the clean slab and the other references are in this pair's record of two atoms, and each smaller cluster's in its own.", "run_times": ["search for a cluster's structures on the learned potential PET-MAD-S v1.6.0 (67 atoms): 402 s on 8 vCPUs (AMD EPYC).", "search for a cluster's structures on the learned potential PET-OMat-S v1.0.0 (67 atoms): 159 s on 8 vCPUs (Intel Xeon).", "r²SCAN+rVV10 points of a first look at a cluster (first steps chosen on PET-MAD-S v1.6.0, corrected to them), in the DFT code, 3 runs (67 atoms): 204 to 410 s each on 8 vCPUs (AMD EPYC, Intel Xeon).", "r²SCAN+rVV10 points of a first look at a cluster (first steps chosen on PET-OMat-S v1.0.0, corrected to them), in the DFT code, 3 runs (67 atoms): 231 to 356 s each on 8 vCPUs (AMD EPYC, Intel Xeon).", "r²SCAN+rVV10 points that relax a cluster (first steps chosen on PET-MAD-S v1.6.0, corrected to them), in the DFT code (67 atoms): 88 s on 8 vCPUs (AMD EPYC).", "r²SCAN+rVV10 points that relax a cluster, with the search for lower states (first steps chosen on PET-OMat-S v1.0.0, corrected to them), in the DFT code (67 atoms): 760 s on 16 vCPUs (AMD EPYC).", "r²SCAN+rVV10 points that relax a cluster, with the search for lower states (first steps chosen on PET-MAD-S v1.6.0, corrected to them), in the DFT code (67 atoms): 2,064 s on 16 vCPUs (AMD EPYC 9755).", "RPBE points that relax a cluster, with the search for lower states (first steps chosen on PET-OMat-S v1.0.0, corrected to them), in the DFT code (67 atoms): 683 s on 16 vCPUs (Intel Xeon).", "PBEsol points that relax a cluster, with the search for lower states (first steps chosen on PET-OMat-S v1.0.0, corrected to them), in the DFT code (67 atoms): 346 s on 16 vCPUs (AMD EPYC).", "r²SCAN+rVV10 single points of a cluster lifted off its slab, with the search for lower states, in the DFT code (3 atoms): 532 s on 8 vCPUs (AMD EPYC 9755)."]}